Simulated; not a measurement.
{"formula": "MgNb2O4", "space_group": "Pbcm", "property": "elastic stiffness", "method": {"name": "r²SCAN, from the stresses under small strains with the atoms relaxed, at 0 K", "program": "dft", "known_error": "In our tests of r²SCAN on semiconductors and insulators without moments, the bulk modulus was typically 6% from the measured one (167 crystals), and the shear modulus 4%, mostly too high (57)."}, "notes": ["The remaining notes are on the crystal's structure and ground state.", "The crystal lies 37 meV per atom above another structure of this formula, one from our own calculations in space group Pnnm.", "The gap in r²SCAN is typically 20 to 30% too narrow, by our tests."], "caution": "Some of these results are doubtful; see the notes after them.", "structure": {"cell": {"a": 4.997, "b": 11.007, "c": 5.773}, "sites": [["Mg", "4d", 0.1876, 0.0034, 0.25], ["Nb", "4c", 0.344, 0.25, 0], ["Nb", "4d", 0.1603, 0.7443, 0.25], ["O", "4d", 0.477, 0.866, 0.25], ["O", "4d", 0.4948, 0.1298, 0.25], ["O", "8e", 0.0082, 0.1267, 0.5032]], "relaxed_in": "r²SCAN", "starting_structure": "a guess, made by putting other elements into another crystal's structure, and relaxing or resizing it with learned potentials"}, "values": {"bulk_modulus_GPa": null, "shear_modulus_GPa": null, "young_modulus_GPa": null, "poisson_ratio": null, "elastically_stable": null, "elastic_constants_GPa": null, "density_g_per_cm3": 5.73}, "ground_state": {"method": "r²SCAN", "program": "dft", "energy_above_hull_meV_per_atom": 37, "magnetic_order": "none"}, "notes_on_the_results": {"notes": ["A strain of about 1% moves atoms by up to 0.89 Å, and that cell ends about 27 meV per atom below the relaxed crystal. So the crystal is unstable, or only a small barrier keeps it from a lower structure, and there are no reliable elastic constants. Atoms of the site O2, counting that element's sites in the structure's order, move furthest, one of them roughly along [10−1], under the strain ε₂ = −1%, ε₅ = +1.5% (x along a and y in the plane of a and b).", "A linear fit to the stresses all the same gives, in GPa, C₁₁ = 433, C₁₂ = 57.1, C₁₃ = 114, C₂₂ = 225, C₂₃ = 43.8, C₃₃ = 433, C₄₄ = −4.8, C₅₅ = 155, C₆₆ = 28.7 (atoms relaxed under strains of about 1%, x along a and y in the plane of a and b). By those the crystal would be mechanically unstable. These numbers may be far off, and don't count as results.", "That fit includes the lower structure's stress, so its numbers aren't this crystal's."]}, "run_times": {"this_property": ["r²SCAN relaxation in a fixed cell for the elastic constants, 6 runs (28 atoms, 60 k-points): from 18 s (5 steps) to 51 s (11 steps) on 16 vCPUs (AMD EPYC), summing to 3.0 min."]}}